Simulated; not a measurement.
{"formula": "Na3TcO5", "space_group": "P3_121", "property": "Bader charges", "method": {"name": "r²SCAN, with Bader's analysis of the density", "program": "our DFT code", "known_error": "In our tests on over 100 crystals, our DFT code's and VASP's mean charges of an element differed by 0.01 e in the median, and by about 0.3 e at most, in perchlorates, where our DFT code's match a calculation with all the electrons."}, "notes": ["Sites are numbered by element in the order of the structure's list, and are given only where an element's atoms differ by 0.05 e or more.", "A Bader charge is not an oxidation state: in a salt it's usually smaller, and in an alloy it also counts how the atoms share the space.", "Our own script averages the atoms' charges, and gives any maximum of the density on a bond between two like atoms of a non-metal or metalloid to those atoms.", "The remaining notes are on the crystal's structure and ground state.", "The gap in r²SCAN is typically 20 to 30% too narrow, by our tests."], "values": {"mean_charges_e": {"Na": 0.89, "Tc": 2.64, "O": -1.06}, "charges_of_unlike_sites_e": {"O1": -1.02, "O2": -1.08, "O3": -1.07}, "mean_basin_volumes_Å3": {"Na": 8.4, "Tc": 9.8, "O": 16.4}}, "structure": {"cell": {"a": 5.473, "c": 13.531}, "sites": [["Na", "3a", 0.2753, 0, "1/3"], ["Na", "6c", 0.0779, 0.3781, 0.9176], ["Tc", "3b", 0.3791, 0, "5/6"], ["O", "3b", 0.7012, 0, "5/6"], ["O", "6c", 0.1649, 0.6625, 0.7705], ["O", "6c", 0.1639, 0.8361, 0.9407]], "relaxed_in": "r²SCAN", "starting_structure": "a guess, made by putting other elements into another crystal's structure, and relaxing or resizing it with learned potentials"}, "ground_state": {"method": "r²SCAN", "program": "our DFT code", "energy_above_hull_meV_per_atom": 0, "magnetic_order": "none"}, "run_times": {"this_property": ["Our DFT code, r²SCAN single point with Bader charges (27 atoms, 144 k-points): 20 s on 16 vCPUs (Intel Xeon)."]}}